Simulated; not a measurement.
{"reaction": "Hf(CH3O)3I + HI → Hf(CH3O)2I2 + CH3OH", "what": "Protolysis in the gas: the I of HI takes the place of CH3O on Hf, and that leaves with its H.", "about": "One reaction of two uncharged molecules in the gas. The first is a precursor for atomic layer or chemical vapour deposition, a fragment of one or the product of its earlier exchanges, and the other a co-reactant, etchant, by-product or radical that it may meet. Such reactions run where doses overlap, and are only analogues of those on a surface. The reaction was listed by rule, so the same pair may react faster in another way, and its molecules may never have been made. Each is taken as a monomer, though some, such as BH3 and many of Al's, dimerise. Formulas show which atoms are joined, and no multiple bonds.", "method": {"program": "PySCF 2.15.1, in Gaussian basis sets with density fitting. Elements beyond Kr have scalar-relativistic core potentials, and lighter ones no relativity.", "search": "The learned potential OrbMol-v2 searched each molecule's shapes, conformers and spins. It sought the path from random guesses with the bonds half made, and by drawing the free molecules together, and followed each saddle down on both sides. Isomers of one complex are taken to interconvert freely.", "structures": "The lowest few forms of each molecule and the lowest path's saddles were relaxed in ωB97X-D3(BJ), in def2-TZVP with def2-SVP on C and H. So were that path's intermediates, and the reactants' complex and the deepest one where the potential binds them by over 34 kJ/mol, in one whole spin. That functional also gave the harmonic vibrations (by finite differences), the dipoles, the Mayer bond orders and the Hirshfeld charges, whose free atoms are spherical, spin-restricted Hartree–Fock ones.", "energies": "Single points on those structures in def2-TZVPD, with no counterpoise correction. ωB97M-V is the main method, and each molecule has the spin that is lowest in it. Open shells are unrestricted, and so is a singlet saddle, pair's complex or molecule with a partly filled d shell, where ωB97X-D3(BJ) finds that lower. Those states were tested for stability only in that functional, from which the others start. The d⁰ molecules of Cr, Ru and Os were tested too, unless a doubt says otherwise, but are taken as open shells only where all four functionals prefer that by 8 kJ/mol or more, since exact exchange favours it. Other singlet molecules are restricted and untested. r²SCAN has no exact exchange, and usually puts barriers too low. Spin–orbit coupling is left out, but for the levels of free O, OH and halogen atoms, which are from separate first-order PBE0 runs in our DFT code.", "CCSD(T)": "On restricted Hartree–Fock orbitals with a frozen core, in def2-TZVPP, plus MP2's change on going to def2-QZVPP. It isn't extrapolated to a complete basis. Transition metals' outer s and p shells, and the d shells of Ga to Br and In to I, are correlated in these valence bases with no counterpoise correction, which overbinds their saddles and complexes (by up to 26 kJ/mol, or 39%, in a few tests in MP2).", "thermal_terms": "Ideal gases at 1 bar, of rigid rotors with unscaled harmonic vibrations, each in one conformer. The entropy of modes under about 100 cm⁻¹ is damped by Grimme's formula. All the methods share these terms.", "rates": "Transition-state theory from the free reactants over each saddle, with Eckart's tunnelling. That is in series with their meeting, as hard spheres 5 Å across, and with the products' parting, by detailed balance with such a meeting (or for a single product, with its falling apart at kT/h). They're forward rates, in the limit of high pressure, with any complex in a steady state. An error of 10 kJ/mol changes one eightfold at 300 °C. The shared entropies' error can be tenfold too, and isn't in the spread."}, "known_errors": ["Against measurements on small molecules, ωB97M-V missed three of our five marks. Its reaction enthalpies are off by 7 kJ/mol on average (8%) in 27 cases with no transition metal, which passed, and by 20 (24%) in 14 with one, which missed. Its 16 rates of abstraction are off threefold on average, which passed. Its 12 other rates are off twentyfold, and their changes between like cases by 106%, which missed. The worst are its only two of transition metals: Ti(NMe2)4 with NH3 is ten million times too slow, for no known reason, and Fe(CO)4 with H2, which changes spin, 20,000 times too fast. Its 20 activation energies are off by 7 kJ/mol (42%), which missed. In that order CCSD(T), which lacks that Ti case, is off by 6%, 16%, elevenfold, eightfold and 21%. Four more cases have no calculated rate. Nearly all the rates are of silanes and germanes, and none is of Mo, W, Ru, Rh or Ir, nor of an exchange between centres, a silylation, an addition to an oxo or a transfer of O.", "In 47 random cases with a rate, most of them small, a separate search from other random starts gave one over ten times higher in 1 (2%), by 300,000 times, and over ten times lower in 2.", "DFT refines only the potential's lowest saddle for a stage, unless that fails. "], "molecules": {"Hf(CH3O)3I": {"spin": "singlet", "reacting_bonds": ["Hf–O 1.91 Å, order 1.06"], "charges_e": ["Hf +0.77"], "dipole_D": 3.94, "symmetry_number": 3}, "HI": {"spin": "singlet", "reacting_bonds": ["H–I 1.61 Å, order 0.99"], "dipole_D": 0.51, "symmetry_number": 1}, "Hf(CH3O)2I2": {"spin": "singlet", "reacting_bonds": ["Hf–I 2.70 Å, order 1.04"], "charges_e": ["Hf +0.65"], "dipole_D": 4.18, "symmetry_number": 2}, "CH3OH": {"spin": "singlet", "reacting_bonds": ["H–O 0.96 Å, order 0.98"], "dipole_D": 1.78, "symmetry_number": 1}}, "reaction_enthalpy_at_298_K_kJ_mol": {"ωB97M-V": -6.2, "PW6B95-D3(BJ)": -11.1, "PBE0-D3(BJ)": -15.7, "r²SCAN-D4": -8.5, "CCSD(T)": -9.5, "range": "9.5 kJ/mol, 93% of their mean size", "signs": "agree"}, "of_which_zero_point_kJ_mol": 14.1, "reaction_entropy_at_298_K_J_mol_K": 8.8, "ωB97M-V_reaction_free_energy_at_1_bar_kJ_mol": {"100 °C": -10.0, "200 °C": -11.5, "300 °C": -13.0, "400 °C": -14.5}, "paths": [{"whole_spin": "singlet", "tries": 184, "path": "The lowest found. A lower one may exist.", "stages": [{"saddle_between": "the reactants' complex and the products' complex, by descents in DFT", "imaginary_mode_cm-1": "156i", "enthalpy_over_the_free_reactants_at_298_K_kJ_mol": {"ωB97M-V": 0.1, "PW6B95-D3(BJ)": -2.2, "PBE0-D3(BJ)": -8.5, "r²SCAN-D4": -10.0, "range": "10.1 kJ/mol, of values near zero", "signs": "too near zero to tell"}, "of_which_zero_point_kJ_mol": 2.6, "entropy_at_298_K_J_mol_K": -155.6, "parting": ["Hf–O 1.99 Å, order 0.81", "H–I 1.69 Å, order 0.81"], "forming": ["Hf–I 3.36 Å, order 0.19", "H–O 1.59 Å, order 0.12"], "charge_on_the_first_reactants_atoms_e": -0.03, "structure_Å": "Hf 0.00 0.00 0.00; C -1.01 2.97 -0.95; H -2.07 2.79 -1.22; H -0.98 3.70 -0.12; H -0.49 3.40 -1.82; O -0.40 1.77 -0.57; C -1.44 -0.75 2.85; H -1.08 -1.66 3.35; H -1.39 0.09 3.57; H -2.50 -0.90 2.56; O -0.66 -0.47 1.72; C 0.26 -2.35 -2.25; H 1.36 -2.35 -2.12; H 0.03 -2.12 -3.30; H -0.12 -3.35 -2.01; O -0.32 -1.39 -1.39; I 2.70 -0.12 0.19; I -3.26 -0.37 -0.73; H -1.90 -1.16 -1.34"}], "lowest_complexes_found": [{"what": "the products' complex", "enthalpy_over_the_free_reactants_at_298_K_kJ_mol": {"ωB97M-V": -82.3, "PW6B95-D3(BJ)": -79.8, "PBE0-D3(BJ)": -84.8, "r²SCAN-D4": -80.8, "range": "5.0 kJ/mol, 6% of their mean size", "signs": "agree"}, "entropy_at_298_K_J_mol_K": -147.2, "parting": ["Hf–O 2.31 Å, order 0.33", "H–I 2.80 Å, order 0.04"], "forming": ["Hf–I 2.77 Å, order 0.84", "H–O 0.97 Å, order 0.93"], "charge_on_the_first_reactants_atoms_e": 0.06}]}], "rates": {"°C": [100, 200, 300, 400], "log10_rate_constant_cm3_per_molecule_and_s": {"ωB97M-V": [-14.6, -14.4, -14.3, -14.2], "PW6B95-D3(BJ)": [-14.3, -14.2, -14.1, -14.0], "PBE0-D3(BJ)": [-13.4, -13.5, -13.5, -13.5], "r²SCAN-D4": [-13.2, -13.3, -13.4, -13.4], "range": [1.4, 1.1, 0.9, 0.8]}, "ωB97M-V_log10_chance_per_collision": [-4.9, -4.8, -4.8, -4.7], "ωB97M-V_limited_at_300_°C_by": "a saddle", "ωB97M-V_tunnelling_factor_at_the_highest_saddle": [1.0, 1.0, 1.0, 1.0]}, "run_times": ["search over shapes, conformers and spins, with the learned potential OrbMol-v2, 4 runs (2 to 17 atoms): 7 to 46 s each on 4 vCPUs (AMD EPYC, Intel Xeon).", "ωB97X-D3(BJ) relaxations and vibrations, and single points in four functionals, in PySCF, 2 runs (13 to 17 atoms): 933 to 1,284 s each on 8 vCPUs (AMD EPYC).", "ωB97X-D3(BJ) relaxations and vibrations, and single points in four functionals, in PySCF, 2 runs (2 to 6 atoms): 11 to 31 s each on 4 vCPUs (AMD EPYC).", "search for a reaction's path, with the learned potential OrbMol-v2, 2 runs (19 atoms): 592 to 852 s each on 16 vCPUs (AMD EPYC).", "ωB97X-D3(BJ) saddle search and vibrations, and single points in four functionals, in PySCF (19 atoms): 4,568 s on 16 vCPUs (AMD EPYC).", "ωB97X-D3(BJ) relaxation of a complex, its vibrations, and single points in four functionals, in PySCF (19 atoms): 1,422 s on 16 vCPUs (AMD EPYC).", "CCSD(T) in a triple-zeta basis, and MP2 in that and a quadruple-zeta one, in PySCF, 2 runs (13 to 17 atoms): 3,197 to 5,756 s each on 32 vCPUs (AMD EPYC, Intel Xeon).", "CCSD(T) in a triple-zeta basis, and MP2 in that and a quadruple-zeta one, in PySCF, 2 runs (2 to 6 atoms): 5 to 21 s each on 4 vCPUs (AMD EPYC)."]}